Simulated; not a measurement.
{"formula": "Sr11AlSb9", "space_group": "Iba2", "property": "orbital make-up of the electronic states", "method": {"name": "r²SCAN+rVV10, with Löwdin's projections of the states", "program": "our DFT code", "known_error": "In our tests on 61 crystals, our DFT code and VASP agreed within 0.05 eV on a centre and 1 point on a share nine times in ten, but another choice of orbitals often changes a share by 10 to 60% of itself, and typically moves a centre by 0.1 eV, or by 0.3 for an early metal's d and 0.7 for a metal's p."}, "notes": ["Our DFT code projects the states on free atoms' orbitals, made orthogonal by Löwdin's method, and our own script averages over energy, so counts and shares are approximate.", "A shell's centre is the mean energy of the middle 80% of its filled states, over all its element's atoms, and its marks are the means around their 10% and 90% points. Its count includes its share of the bonds, so a formally empty shell has one too.", "Energies are from the valence-band top, and states are counted down to −17 eV. A shell may have gaps between its marks, so its centre is a mean and needn't be a level. Weight in a distant band can pull a mark far out, and the centre too.", "The shares of the highest filled and the lowest empty state are means over any states that are degenerate with them. Those within 0.3 eV can differ, since a flatter band nearby can outweigh that state.", "The rest of the states lies in shells that aren't named, such as most elements' outer s, or in no orbital, as between the atoms. Most metals' empty p shells aren't projected on, so their neighbours' counts and shares take in part of that weight.", "The empty d shell of Sr is projected on for the shares, and not for the counts.", "The d shell of Sr is wide enough to take in part of the neighbours' states, so its weight in the filled states can be too high.", "These states are calculated without spin–orbit coupling, which would split Sb 5p.", "The remaining notes are on the crystal's structure and ground state.", "The gap in r²SCAN+rVV10 is typically 20 to 30% too narrow, by our tests.", "With spin–orbit coupling a gap in r²SCAN+rVV10 is usually too narrow, so it needn't be nearer the real one than the gap without."], "caution": "The crystal's structure or ground state is in some doubt; see the notes after the results.", "values": {"filled_shells": {"Al 3p": {"electrons_per_atom": 2.1, "centre_eV": null, "lower_mark_eV": null, "upper_mark_eV": -1.2}, "Sb 5s": {"electrons_per_atom": 1.7, "centre_eV": -8.43, "lower_mark_eV": -9.5, "upper_mark_eV": -6.4}, "Sb 5p": {"electrons_per_atom": 4.7, "centre_eV": -1.52, "lower_mark_eV": -3.0, "upper_mark_eV": -0.6}}, "shares_within_0.3_eV_of_the_valence_band_top_percent": {"Sb 5p": 76, "Sr 4d": 18, "Al 3p": 2, "Sb 5s": 1, "the rest": 3}, "shares_within_0.3_eV_of_the_conduction_band_bottom_percent": {"Sr 4d": 66, "Sb 5p": 12, "Al 3p": 5, "Sb 5s": 2, "the rest": 15}, "shares_of_the_highest_filled_state_percent": {"Sb 5p": 84, "Sr 4d": 11, "Al 3p": 2, "Sb 5s": 1, "the rest": 3}, "shares_of_the_lowest_empty_state_percent": {"Sr 4d": 60, "Sb 5p": 15, "Al 3p": 3, "Sb 5s": 2, "the rest": 21}}, "structure": {"cell": {"a": 12.377, "b": 13.069, "c": 17.568}, "sites": [["Sr", "4a", 0, 0, 0], ["Sr", "8c", 0.0731, 0.2761, 0.0221], ["Sr", "8c", 0.094, 0.2732, 0.3397], ["Sr", "8c", 0.1577, 0.1734, 0.6806], ["Sr", "8c", 0.185, 0.4414, 0.8112], ["Sr", "8c", 0.1838, 0.4471, 0.5542], ["Al", "4a", 0, 0, 0.283], ["Sb", "4b", 0, 0.5, 0.4305], ["Sb", "8c", 0.0337, 0.3952, 0.1838], ["Sb", "8c", 0.1249, 0.1115, 0.1807], ["Sb", "8c", 0.138, 0.1313, 0.8655], ["Sb", "8c", 0.1775, 0.1788, 0.4993]], "relaxed_in": "r²SCAN+rVV10", "starting_structure": "a guess, made by putting other elements into another crystal's structure, and relaxing or resizing it with learned potentials"}, "ground_state": {"method": "r²SCAN+rVV10", "program": "our DFT code", "energy_above_hull_meV_per_atom": 0, "magnetic_order": "none"}, "notes_on_the_results": {"notes": ["Part of Al 3p lies far down, among the s bands, which pull its lower mark down to −8.7 eV, and can pull its centre too, which comes out at −3.83 eV, so neither is given as a value.", "The remaining notes are on the crystal's structure and ground state.", "The ground state's band edges weren't searched for again with spin–orbit coupling, so its gap with that may be too wide."]}, "run_times": {"this_property": ["Our DFT code, r²SCAN+rVV10 single point with density of states, 2 runs (42 atoms, 3×3×3 k-mesh, 6×6×6 k-mesh for the density of states): 20 to 25 min each on 16 vCPUs (Intel Xeon).", "Of these, the runs added for the analysis of the shells (methods run: r²SCAN+rVV10) used 6.8 vCPU-hours.", "Of these, the runs added for the analysis of the band edges (methods run: r²SCAN+rVV10) used 5.2 vCPU-hours.", "A calculation may also rest on runs that weren't added for it."]}}